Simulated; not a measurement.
{"formula": "Ba4RhTi3O12", "space_group": "P3m1", "property": "Bader charges", "method": {"name": "r²SCAN, with Bader's analysis of the density", "program": "our DFT code", "known_error": "In our tests on over 100 crystals, our DFT code's and VASP's mean charges of an element differed by 0.01 e in the median, and by about 0.3 e at most, in perchlorates, where our DFT code's match a calculation with all the electrons."}, "notes": ["Sites are numbered by element in the order of the structure's list, and are given only where an element's atoms differ by 0.05 e or more.", "A Bader charge is not an oxidation state: in a salt it's usually smaller, and in an alloy it also counts how the atoms share the space.", "Our own script averages the atoms' charges, and gives any maximum of the density on a bond between two like atoms of a non-metal or metalloid to those atoms.", "Electrons between the atoms, as in an electride, count as an atom's unless the density has a maximum there.", "The remaining notes are on the crystal's structure and ground state.", "Without a U, r²SCAN can turn an insulating oxide or halide with moments into a metal.", "r²SCAN can give a metal moments that are too large, or that the real one lacks, and can choose the wrong order."], "caution": "The crystal's structure or ground state is in some doubt; see the notes after the results.", "structure": {"cell": {"a": 5.723, "c": 28.063}, "sites": [["Ba", "1a", 0, 0, 0], ["Ba", "1a", 0, 0, 0.1549], ["Ba", "1a", 0, 0, 0.4986], ["Ba", "1a", 0, 0, 0.6541], ["Ba", "1b", "1/3", "2/3", 0.2497], ["Ba", "1b", "1/3", "2/3", 0.4033], ["Ba", "1b", "1/3", "2/3", 0.7477], ["Ba", "1b", "1/3", "2/3", 0.9048], ["Ba", "1c", "2/3", "1/3", 0.0774], ["Ba", "1c", "2/3", "1/3", 0.3251], ["Ba", "1c", "2/3", "1/3", 0.5767], ["Ba", "1c", "2/3", "1/3", 0.8261], ["Rh", "1a", 0, 0, 0.2806], ["Rh", "1a", 0, 0, 0.7791], ["Rh", "1b", "1/3", "2/3", 0.6223], ["Ti", "1a", 0, 0, 0.3734], ["Ti", "1a", 0, 0, 0.8767], ["Ti", "1b", "1/3", "2/3", 0.0313], ["Ti", "1b", "1/3", "2/3", 0.127], ["Ti", "1b", "1/3", "2/3", 0.5265], ["Ti", "1c", "2/3", "1/3", 0.2041], ["Ti", "1c", "2/3", "1/3", 0.45], ["Ti", "1c", "2/3", "1/3", 0.7005], ["Ti", "1c", "2/3", "1/3", 0.9541], ["O", "3d", 0.1504, 0.8496, 0.8246], ["O", "3d", 0.1527, 0.8473, 0.3276], ["O", "3d", 0.1827, 0.8173, 0.5753], ["O", "3d", 0.1838, 0.8162, 0.0742], ["O", "3d", 0.4997, 0.5003, 0.1591], ["O", "3d", 0.5006, 0.4994, 0.4912], ["O", "3d", 0.5027, 0.4973, 0.9896], ["O", "3d", 0.5028, 0.4972, 0.6613], ["O", "3d", 0.8289, 0.1711, 0.2397], ["O", "3d", 0.8312, 0.1688, 0.74], ["O", "3d", 0.8319, 0.1681, 0.4114], ["O", "3d", 0.8335, 0.1665, 0.9091]], "relaxed_in": "r²SCAN", "starting_structure": "a guess, made by putting other elements into another crystal's structure, and relaxing or resizing it with learned potentials"}, "values": {"mean_charges_e": {"Ba": 1.6, "Rh": 1.55, "Ti": 2.29, "O": -1.24}, "charges_of_unlike_sites_e": {"Rh1": 1.42, "Rh2": 1.66, "Rh3": 1.57, "Ti1": 2.28, "Ti2": 2.27, "Ti3": 2.29, "Ti4": 2.26, "Ti5": 2.28, "Ti6": 2.3, "Ti7": 2.34, "Ti8": 2.29, "Ti9": 2.33, "O1": -1.15, "O2": -1.18, "O3": -1.17, "O4": -1.29, "O5": -1.3, "O6": -1.3, "O7": -1.3, "O8": -1.17, "O9": -1.21, "O10": -1.16, "O11": -1.3, "O12": -1.3}, "mean_basin_volumes_Å3": {"Ba": 21.3, "Rh": 10.6, "Ti": 6.9, "O": 12.4}}, "ground_state": {"method": "r²SCAN", "program": "our DFT code", "energy_above_hull_meV_per_atom": 0, "magnetic_order": "ferromagnetic", "kind_of_order_is_decided_in_this_method": false}, "notes_on_the_results": {"notes": ["The remaining notes are on the crystal's structure and ground state.", "The magnetic order is undecided, since the lowest states are too close to rank with confidence.", "The Rh ions lie on a symmetry axis and, by a rough count from the net moment, may have their d level partly filled. Uniform strains that split it led to no clearly lower state, but no run started from a Jahn–Teller distortion that alternates from ion to ion. So r²SCAN could have missed a gap that needs such a distortion, or an order of the orbitals or charges.", "The ground state's Fermi level lies about 0.3 eV below a gap of about 1.2 eV, with 3 holes between them for every 60 atoms.", "The ground state leaves out spin–orbit coupling, which is strong on Rh, and can change or remove the moments, and with them the order and any gap."]}, "run_times": {"this_property": ["Our DFT code, r²SCAN single point with Bader charges (60 atoms, 200 k-points, spin-polarised): 23 min on 16 vCPUs (Intel Xeon)."]}}